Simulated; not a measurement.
{"material": "amorphous As₁₉Ge₁₁S₅₀.₄Se₁₉.₆", "family": "chalcogenide glasses", "design": {"Ge": 11, "As": 19, "Sb": 0, "Si": 0, "Ga": 0, "chalcogens": {"S": 72, "Se": 28}}, "nominal_atomic_percent": {"As": 19, "Ge": 11, "S": 50.4, "Se": 19.6}, "method": "One small cell of this glass, which a learned potential quenched from the melt. r²SCAN-D3 in the DFT code relaxed the atoms without spin, in a cell whose volume the potential had set, and HSE06 was run on the result. A gap lies between a cell's highest filled and lowest empty levels at Γ. The gap without tail states leaves about four orbitals per hundred atoms out of each band. The formation energy is from the elements' crystals, with no correction. The quench is many orders of magnitude faster than any real melt's, and the glass has no hydrogen or pores, so a deposited film may be denser or lighter. This composition may crystallise or unmix when it is really melted. In tests r²SCAN-D3 lowered the potential's resting cells by 20 to 75 meV/atom, so the potential's structures are approximate.", "check_against_measurements": "None of these values has been checked against measurements.", "atoms_in_the_cell": {"As": 16, "Ge": 9, "S": 42, "Se": 16}, "shows_crystalline_order": false, "formation_energy_ev_per_atom": -0.102, "r2scan_gap_ev": 1.561, "r2scan_gap_without_tail_states_ev": 2.135, "hse06_gap_ev": 2.206, "hse06_gap_without_tail_states_ev": 2.78, "relaxation": {"converged": true, "steps": 19, "energy_change_ev": -1.871, "largest_force_left_ev_per_angstrom": 0.048}, "structure_from_the_learned_potential": {"cubic_cell_side_angstrom": 13.491, "positions_angstrom": {"As": [[11.439, 12.477, 3.139], [11.157, 4.445, 11.627], [2.389, 9.987, 6.031], [13.251, 8.072, 0.901], [4.4, 4.908, 11.164], [6.122, 8.634, 11.298], [2.976, 10.899, 9.458], [13.214, 8.729, 4.349], [13.015, 9.483, 12.27], [3.591, 7.534, 8.846], [12.317, 2.243, 9.344], [10.506, 1.18, 4.046], [8.89, 6.775, 12.901], [5.758, 9.39, 3.561], [10.307, 2.208, 0.711], [5.878, 12.459, 11.347]], "Ge": [[0.977, 0.292, 10.33], [6.08, 11.437, 0.735], [0.655, 5.385, 4.379], [6.074, 2.644, 7.372], [13.287, 2.251, 5.92], [7.937, 12.245, 3.383], [7.626, 4.473, 5.007], [7.354, 3.971, 1.357], [12.366, 12.845, 13.085]], "S": [[8.773, 4.32, 3.07], [4.338, 11.673, 12.864], [6.321, 0.412, 7.686], [8.459, 0.492, 4.688], [7.62, 12.146, 12.779], [13.237, 3.364, 3.987], [11.541, 0.851, 6.022], [1.31, 13.085, 4.431], [5.953, 12.782, 2.499], [11.262, 9.431, 5.306], [6.093, 7.12, 3.634], [2.453, 5.637, 3.029], [4.451, 2.801, 10.253], [12.435, 6.684, 3.754], [11.055, 4.353, 0.397], [2.067, 8.081, 0.851], [8.336, 8.553, 11.576], [5.847, 3.141, 5.192], [3.315, 4.215, 13.045], [0.926, 12.568, 12.197], [10.171, 10.922, 8.944], [0.782, 10.421, 8.891], [12.914, 9.763, 2.356], [2.564, 7.677, 2.794], [13.137, 3.592, 7.681], [12.894, 13.43, 1.699], [11.331, 10.848, 12.88], [8.189, 2.392, 13.487], [5.398, 3.073, 2.034], [9.829, 9.045, 8.19], [9.186, 12.115, 7.583], [4.015, 10.653, 7.432], [12.651, 6.229, 11.53], [4.057, 3.126, 8.275], [11.559, 7.97, 11.326], [11.497, 8.523, 7.157], [0.662, 11.13, 6.999], [0.669, 2.468, 10.678], [12.784, 0.067, 8.864], [6.389, 9.334, 1.369], [9.134, 5.36, 11.155], [7.643, 3.906, 8.357]], "Se": [[6.222, 10.571, 9.86], [1.328, 5.938, 6.614], [8.185, 0.187, 8.841], [10.966, 1.042, 12.16], [2.449, 5.832, 10.119], [4.659, 2.523, 0.017], [1.839, 1.031, 6.009], [5.937, 7.144, 9.349], [7.758, 10.211, 4.63], [7.036, 6.734, 5.56], [2.97, 11.646, 4.346], [3.613, 6.549, 6.62], [3.055, 13.306, 9.314], [6.738, 5.958, 0.162], [9.146, 3.807, 6.728], [9.579, 11.994, 1.695]]}}, "structure_relaxed_by_dft": {"cubic_cell_side_angstrom": 13.491, "positions_angstrom": {"As": [[11.509, 12.348, 3.377], [11.271, 4.618, 11.589], [2.202, 10.057, 5.757], [12.76, 7.902, 0.924], [4.569, 4.568, 11.101], [5.93, 8.623, 11.182], [2.611, 10.692, 9.289], [12.647, 8.629, 4.432], [12.886, 9.47, 12.425], [3.62, 7.355, 8.714], [12.467, 2.246, 9.382], [10.759, 1.106, 4.178], [8.923, 6.976, 12.816], [5.718, 9.504, 3.654], [10.356, 2.373, 0.769], [5.911, 12.581, 11.432]], "Ge": [[0.949, 0.254, 10.574], [6.193, 11.8, 0.895], [0.698, 5.432, 4.495], [6.352, 2.458, 7.383], [0.17, 2.154, 6.016], [7.961, 12.364, 3.728], [7.684, 4.56, 5.047], [7.404, 4.25, 1.377], [12.208, 12.825, 13.198]], "S": [[8.798, 4.657, 3.102], [4.412, 12.034, 13.072], [6.559, 0.264, 7.917], [8.718, 0.555, 4.986], [7.694, 12.246, 12.824], [13.343, 3.372, 4.18], [11.959, 0.712, 6.094], [1.735, 13.433, 4.035], [6.171, 13.198, 2.613], [10.401, 8.986, 4.685], [6.519, 7.358, 3.556], [2.437, 5.497, 3.082], [4.398, 2.479, 10.122], [12.331, 6.466, 3.836], [11.298, 4.42, 0.359], [1.544, 7.502, 0.609], [8.15, 8.71, 11.579], [6.096, 2.992, 5.217], [3.296, 3.949, 12.892], [0.825, 12.609, 12.469], [10.147, 10.5, 8.717], [0.512, 10.372, 8.4], [12.912, 9.606, 2.369], [2.406, 7.466, 2.446], [0.339, 3.323, 7.873], [12.817, 13.322, 1.785], [11.154, 10.876, 12.824], [8.218, 2.639, 0.055], [5.416, 3.621, 2.161], [9.127, 8.937, 7.806], [9.791, 12.173, 7.591], [3.771, 10.56, 7.378], [12.712, 6.405, 11.189], [4.324, 3.016, 8.15], [11.62, 8.131, 11.042], [10.375, 7.966, 6.528], [0.537, 11.332, 6.593], [0.571, 2.412, 11.004], [12.75, 13.476, 9.163], [6.656, 9.722, 1.592], [9.292, 5.504, 11.103], [7.919, 3.806, 8.274]], "Se": [[6.028, 10.667, 9.927], [1.247, 6.414, 6.569], [8.588, 0.099, 8.819], [10.741, 0.984, 12.297], [2.662, 5.618, 10.134], [4.564, 2.508, 0.454], [2.305, 1.127, 5.859], [5.974, 7.23, 9.157], [7.242, 10.646, 5.187], [6.785, 6.733, 5.691], [2.973, 11.638, 4.039], [3.681, 6.426, 6.454], [2.979, 13.109, 9.554], [6.796, 6.182, 0.136], [9.365, 3.918, 6.605], [9.577, 11.635, 2.154]]}}, "run_times": ["a learned potential's quench at 0.5 K/ps in LAMMPS, 4 melts to a run, 4 runs (399 to 401 atoms): 4,960 to 7,932 s each on 4 vCPUs (AMD EPYC).", "a learned potential's quench of 6 small cells in LAMMPS (82 atoms): 282 s on 4 vCPUs (AMD EPYC).", "r²SCAN-D3 relaxation, 6 runs (79 to 83 atoms): 92 to 300 s each on 16 vCPUs (AMD EPYC, Intel Xeon).", "r²SCAN-D3 single point, 6 runs (79 to 83 atoms): 6 to 16 s each on 16 vCPUs (AMD EPYC, Intel Xeon).", "HSE06 single point, 6 runs (79 to 83 atoms): 23 to 53 s each on 16 vCPUs (AMD EPYC, Intel Xeon)."]}